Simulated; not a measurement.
{"subject": "Diffusion of N along the Σ3 (112)[1-10] symmetric tilt boundary of W (bcc)", "series": ["Solutes and the host's own atoms diffusing along the Σ3 (112)[1-10] symmetric tilt boundary of W (bcc), in which the moving element changes", "Diffusion of N along grain boundaries of W (bcc), in which the boundary changes", "Diffusion of N along the Σ3 (112)[1-10] symmetric tilt boundary of metals, in which the host changes"], "method": "Plane-wave PAW r²SCAN, at a cutoff of 510 eV, with no spin–orbit coupling, zero-point energy, tunnelling or entropy. The periodic cell has 120 sites and one defect, 9.0 Å from its images. Its size is fixed, as are the atoms at its second boundary, 13.0 Å away. The perfect crystal's cell has 128 sites, and meshes that are about as dense. A learned potential proposed the defect's forms and the hops between them, some of several atoms at once, within about 4.5 Å of the boundary. An optimiser of ours then relaxed on r²SCAN's forces the forms that might be lowest, and the forms and saddles of the lowest routes, aiming at 0.03 eV/Å, on 6 k-points and with a Gaussian smearing of 0.25 eV. Those runs had no spin. Hops in which atoms pass from site to site in a ring round the cell were left out. Each relaxed hop was traced from end to end, in steps that move no atom by more than about 1 Å, so a short one may have no points but its ends and its top. No frequencies were calculated. Each energy is a single point on 30 k-points, with a search for lower electronic states, extrapolated from a smearing of 0.15 eV. There the program solves a few k-points and interpolates to the rest, and the search's trials take a coarser mesh. The other methods are such single points on r²SCAN's deciding structures, on 30 k-points, scaled to their own volume of W: PBEsol (480 eV, lengths × 0.9952) and RPBE (480 eV, lengths × 1.0091). Lengths, charges and moments are r²SCAN's. A route is a chain of hops that carries N on without end, at least partly along the named direction, and its migration barrier is its highest point over that defect's lowest form. Each activation energy counts from the lowest state in its own cell, so where the boundary binds the mover it can have a higher one than the crystal and still carry more. An activation energy adds the cost of forming that defect from the lowest state of N in the same cell, with the host's atoms taken from or given to the perfect crystal. N was made to travel only as an interstitial.", "known_errors": "In random cases without a gap, a second search, twice as hard and on another potential, changed the easiest direction's value by 0.03 eV on average (2% of the mean value), and by over 0.1 eV in 4 of 32, and the other direction's by 0.02 eV on average (1% of the mean value), and by over 0.1 eV in 3 of 32. In tests, mostly of metals' grain boundaries, a new search in a cell of about twice the area changed the easiest direction's value by 0.15 eV on average (8% of the mean value), and by over 0.1 eV in 7 of 12, and the other direction's by 0.13 eV on average (6% of the mean value), and by over 0.1 eV in 3 of 11. One ordered boundary or interface at 0 K isn't a real one, which is more disordered and has many routes.", "lab_check": "This sort missed its lab check, of activation energies in metals. Differences between guests in one metal were off by 0.41 eV, or 148% of their measured size. Differences between metals' self-diffusion were off by 0.50 eV, or 54% of their measured size. Most guests' measurements are of the triple product, which includes segregation, and were compared with the route's top over the guest in the perfect crystal. The median of three of our higher-energy boundaries stood for a polycrystal. Each was taken in its easiest direction, though a real polycrystal needs the harder ones too.", "clean_boundary": {"method": "r²SCAN", "crystal": "bcc", "sigma": 3, "disorientation_deg": 60.0, "energy_J_m2": 0.831, "excess_volume_A": 0.09, "work_of_separation_J_m2": 6.65, "roomiest_hole_radius_A": 1.97, "roomiest_hole_radius_in_the_bulk_A": 1.77, "repeat_in_coincidence_cells": 1, "found_by": "A search of 3,727 trials on interatomic potentials, ranked by the learned PET-MAD, varied the grains' slide, the boundary's number of atoms and its repeat, at the crystal's composition. r²SCAN relaxed the lowest candidates, and this is the lowest of those that ended soundly, or the simplest that ties with it."}, "in_the_perfect_crystal": [{"defect": "N on a site", "searched": {"PET-MAD": {"starts": 5, "forms": 1}, "r²SCAN": {"forms": 1}}, "forms": [{"form": "A", "N": {"neighbours_A": {"W": [2.04, 2.14, 2.14, 2.14, 2.15]}, "next_atom_beyond_those_A": 3.46, "Voronoi_volume_A3": 13.1, "from_the_nearest_W_site_A": 1.36, "Bader_charge_e": -1.5}, "over_the_lowest_form_eV": {"r²SCAN": 0.0}}], "lowest_form_over_the_lowest_state_of_N_here_eV": {"r²SCAN": 0.93, "PBEsol": 0.8, "RPBE": 0.73}}, {"defect": "N as an interstitial", "searched": {"PET-MAD": {"starts": 18, "forms": 1, "paths": 9}, "r²SCAN": {"forms": 1, "paths": 1}}, "forms": [{"form": "A", "N": {"neighbours_A": {"W": [1.91, 1.91, 2.21, 2.21, 2.21, 2.21]}, "next_atom_beyond_those_A": 3.56, "Voronoi_volume_A3": 9.4, "Bader_charge_e": -1.66}, "over_the_lowest_form_eV": {"r²SCAN": 0.0}}], "lowest_form_over_the_lowest_state_of_N_here_eV": {"r²SCAN": 0.0, "PBEsol": 0.0, "RPBE": 0.0}, "main_hops": [{"hop": 1, "between_forms": ["A", "A"], "atoms_that_move_A": [["N", 1.59]], "N_at_the_top": {"neighbours_A": {"W": [1.95, 1.95, 1.95, 1.95]}, "next_atom_beyond_those_A": 2.89, "Voronoi_volume_A3": 10.0, "Bader_charge_e": -1.54}, "top_over_its_two_ends_eV": {"r²SCAN": [0.82, 0.82]}, "top_over_the_lowest_form_eV": {"r²SCAN": 0.82}}], "lowest_route_in_any_direction": {"hops_in_a_repeat": 2, "repeat_A": 3.17, "highest_hop": 1, "migration_barrier_eV": {"r²SCAN": 0.82, "PBEsol": 0.76, "RPBE": 0.68}}}], "at_the_boundary": [{"defect": "N on a site", "searched": {"PET-MAD": {"starts": 20, "forms": 6}, "r²SCAN": {"forms": 2}}, "forms": [{"form": "A", "N": {"height_A": 0.14, "neighbours_A": {"W": [2.01, 2.05, 2.14, 2.14, 2.17]}, "next_atom_beyond_those_A": 3.41, "Voronoi_volume_A3": 13.0, "from_the_nearest_W_site_A": 1.68, "Bader_charge_e": -1.52}, "over_the_lowest_form_eV": {"r²SCAN": 0.0}}], "lowest_form_over_the_lowest_state_of_N_here_eV": {"r²SCAN": 1.86, "PBEsol": 1.89, "RPBE": 1.65}}, {"defect": "N as an interstitial", "searched": {"PET-MAD": {"starts": 62, "forms": 8, "paths": 134}, "r²SCAN": {"forms": 4, "paths": 4}}, "forms": [{"form": "A", "N": {"height_A": 0.0, "neighbours_A": {"W": [2.02, 2.02, 2.08, 2.08, 2.23, 2.23]}, "next_atom_beyond_those_A": 3.35, "Voronoi_volume_A3": 9.4, "Bader_charge_e": -1.66}, "over_the_lowest_form_eV": {"r²SCAN": 0.0}}, {"form": "B", "N": {"height_A": 1.29, "neighbours_A": {"W": [1.95, 1.96, 2.14, 2.2, 2.2, 2.21]}, "next_atom_beyond_those_A": 3.49, "Voronoi_volume_A3": 9.4, "Bader_charge_e": -1.66}, "over_the_lowest_form_eV": {"r²SCAN": 0.81}}, {"form": "C", "N": {"height_A": 1.91, "neighbours_A": {"W": [1.93, 1.95, 2.13, 2.24, 2.24, 2.26]}, "next_atom_beyond_those_A": 3.47, "Voronoi_volume_A3": 9.5, "Bader_charge_e": -1.65}, "over_the_lowest_form_eV": {"r²SCAN": 1.12}}, {"form": "D", "N": {"height_A": 0.68, "neighbours_A": {"W": [1.92, 1.93, 2.14, 2.19, 2.31, 2.4]}, "next_atom_beyond_those_A": 3.2, "Voronoi_volume_A3": 9.9, "Bader_charge_e": -1.62}, "over_the_lowest_form_eV": {"r²SCAN": 1.23}}], "lowest_form_over_the_lowest_state_of_N_here_eV": {"r²SCAN": 0.0, "PBEsol": 0.0, "RPBE": 0.0}, "main_hops": [{"hop": 1, "between_forms": ["D", "A"], "atoms_that_move_A": [["N", 1.53]], "N_at_the_top": {"height_A": 0.3, "neighbours_A": {"W": [1.92, 1.96, 2.08, 2.19, 2.34]}, "next_atom_beyond_those_A": 2.71, "Voronoi_volume_A3": 10.1, "Bader_charge_e": -1.56}, "top_over_its_two_ends_eV": {"r²SCAN": [0.18, 1.42]}, "top_over_the_lowest_form_eV": {"r²SCAN": 1.42}}, {"hop": 2, "between_forms": ["D", "B"], "atoms_that_move_A": [["N", 1.43]], "N_at_the_top": {"height_A": 0.98, "neighbours_A": {"W": [1.94, 1.95, 1.96, 1.99]}, "next_atom_beyond_those_A": 2.89, "Voronoi_volume_A3": 10.3, "Bader_charge_e": -1.54}, "top_over_its_two_ends_eV": {"r²SCAN": [0.7, 1.12]}, "top_over_the_lowest_form_eV": {"r²SCAN": 1.93}}, {"hop": 3, "between_forms": ["C", "D"], "atoms_that_move_A": [["N", 1.67]], "N_at_the_top": {"height_A": 1.29, "neighbours_A": {"W": [1.93, 1.94, 1.94, 1.96]}, "next_atom_beyond_those_A": 2.92, "Voronoi_volume_A3": 10.4, "Bader_charge_e": -1.52}, "top_over_its_two_ends_eV": {"r²SCAN": [0.85, 0.73]}, "top_over_the_lowest_form_eV": {"r²SCAN": 1.96}}, {"hop": 4, "between_forms": ["B", "C"], "atoms_that_move_A": [["N", 1.62]], "N_at_the_top": {"height_A": 1.56, "neighbours_A": {"W": [1.95, 1.96, 1.97, 2.02]}, "next_atom_beyond_those_A": 2.75, "Voronoi_volume_A3": 10.2, "Bader_charge_e": -1.53}, "top_over_its_two_ends_eV": {"r²SCAN": [1.29, 0.99]}, "top_over_the_lowest_form_eV": {"r²SCAN": 2.11}}], "lowest_route_along_[1-10]": {"hops_in_a_repeat": 4, "repeat_A": {"[1-10]": 4.48, "[11-1]": 0.0}, "highest_hop": 2, "migration_barrier_eV": {"r²SCAN": 1.93, "PBEsol": 1.9, "RPBE": 1.71}}, "lowest_route_along_[11-1]": {"hops_in_a_repeat": 3, "repeat_A": {"[1-10]": 0.0, "[11-1]": 2.74}, "highest_hop": 4, "migration_barrier_eV": {"r²SCAN": 2.11, "PBEsol": 2.05, "RPBE": 1.87}}}], "result": {"in the perfect crystal": {"carried_in_r²SCAN_by": "N as an interstitial", "activation_energy_eV": {"r²SCAN": 0.82, "PBEsol": 0.76, "RPBE": 0.68}}, "along [1-10]": {"carried_in_r²SCAN_by": "N as an interstitial", "activation_energy_eV": {"r²SCAN": 1.93, "PBEsol": 1.9, "RPBE": 1.71}}, "along [11-1]": {"carried_in_r²SCAN_by": "N as an interstitial", "activation_energy_eV": {"r²SCAN": 2.11, "PBEsol": 2.05, "RPBE": 1.87}}, "segregation_energy_eV_negative_if_bound": {"r²SCAN": -1.84, "PBEsol": -1.81, "RPBE": -1.68}, "easiest_top_over_the_lowest_state_in_the_perfect_crystal_eV": {"r²SCAN": 0.09, "PBEsol": 0.09, "RPBE": 0.03}, "easiest_direction_less_the_perfect_crystal_eV": {"r²SCAN": 1.11, "PBEsol": 1.14, "RPBE": 1.03}, "agreement": "The methods agree on the sign. In r²SCAN, PBEsol and RPBE the activation energy is higher along the boundary. They span 0.11 eV, or 10% of the largest.", "with_the_segregation_energy_counted": {"about": "That difference plus the segregation energy is the change in the activation energy of the flux of N, while it's dilute and in equilibrium with the perfect crystal. A strongly bound one soon fills its sites, and then gains less.", "easiest_direction_less_the_perfect_crystal_eV": {"r²SCAN": -0.73, "PBEsol": -0.67, "RPBE": -0.65}, "agreement": "The methods agree on the sign. In r²SCAN, PBEsol and RPBE that flux has a lower activation energy along the boundary. They span 0.08 eV, or 11% of the largest."}, "log10_rates": {"about": "The common logarithm of (kT/h) exp(−E/kT), per second, with that activation energy as E. The prefactor is assumed, and entropies and correlation are left out, so it may be off by a few powers of ten.", "at_100_C": {"easiest direction": {"r²SCAN": -13.2, "PBEsol": -12.8, "RPBE": -10.2, "spread": 3.0}, "perfect crystal": {"r²SCAN": 1.8, "PBEsol": 2.6, "RPBE": 3.7, "spread": 1.9}}, "at_400_C": {"easiest direction": {"r²SCAN": -1.3, "PBEsol": -1.1, "RPBE": 0.3, "spread": 1.6}, "perfect crystal": {"r²SCAN": 7.0, "PBEsol": 7.5, "RPBE": 8.1, "spread": 1.1}}}}, "structures": {"of": "N as an interstitial, at the boundary, relaxed in r²SCAN", "cell_A": [[8.9633, 0.0, 0.0], [4.4816, 8.2333, 0.0], [0.0, 0.0, 26.0521]], "boundary_at_z_A": 13.03, "symbols": "W W W W W W W W W W W W W W W W W W W W W W W W W W W W W W W W W W W W W W W W W W W W W W W W W W W W W W W W W W W W W W W W W W W W W W W W W W W W W W W W W W W W W W W W W W W W W W W W W W W W W W W W W W W W W W W W W W W W W W W W N", "lowest_form_A": [[0.0, 0.48, 0.0], [2.24, 2.29, 1.37], [2.24, 2.29, 24.68], [4.48, 0.48, 0.0], [6.72, 2.29, 1.37], [6.72, 2.29, 24.68], [4.48, 3.22, 0.0], [6.72, 5.03, 1.37], [6.72, 5.03, 24.68], [4.48, 5.97, 0.0], [6.72, 7.78, 1.37], [6.72, 7.78, 24.68], [8.96, 3.22, 0.0], [11.2, 5.03, 1.37], [11.2, 5.03, 24.68], [8.96, 5.97, 0.0], [11.2, 7.78, 1.37], [11.2, 7.78, 24.68], [0.0, 1.38, 2.63], [2.24, 0.45, 3.92], [-0.0, 2.28, 5.21], [2.24, 1.37, 6.5], [0.0, 0.46, 7.79], [2.24, 2.28, 9.09], [-0.0, 1.36, 10.37], [2.24, 0.41, 11.62], [0.03, 2.21, 13.03], [2.24, 0.41, 14.43], [-0.0, 1.36, 15.68], [2.24, 2.28, 16.97], [0.0, 0.46, 18.26], [2.24, 1.37, 19.56], [-0.0, 2.28, 20.84], [2.24, 0.45, 22.13], [-0.0, 1.38, 23.42], [4.48, 1.38, 2.63], [6.72, 0.45, 3.92], [4.48, 2.28, 5.21], [6.72, 1.37, 6.51], [4.48, 0.46, 7.79], [6.72, 2.29, 9.09], [4.49, 1.36, 10.37], [6.72, 0.46, 11.66], [4.46, 2.21, 13.03], [6.72, 0.46, 14.4], [4.49, 1.36, 15.68], [6.72, 2.29, 16.96], [4.48, 0.46, 18.26], [6.72, 1.37, 19.55], [4.48, 2.28, 20.84], [6.72, 0.45, 22.13], [4.48, 1.38, 23.42], [4.48, 4.12, 2.63], [6.72, 3.2, 3.92], [4.48, 5.03, 5.21], [6.72, 4.12, 6.5], [4.48, 3.2, 7.79], [6.72, 5.03, 9.08], [4.49, 4.11, 10.37], [6.72, 3.18, 11.67], [4.48, 4.99, 13.02], [6.72, 3.18, 14.38], [4.49, 4.11, 15.68], [6.72, 5.03, 16.97], [4.48, 3.2, 18.26], [6.72, 4.12, 19.55], [4.48, 5.03, 20.84], [6.72, 3.2, 22.13], [4.48, 4.12, 23.42], [4.48, 6.87, 2.63], [6.72, 5.94, 3.92], [4.48, 7.77, 5.21], [6.72, 6.86, 6.5], [4.48, 5.95, 7.79], [6.72, 7.77, 9.07], [4.49, 6.85, 10.39], [6.72, 5.92, 11.66], [4.46, 7.7, 13.03], [6.72, 5.92, 14.4], [4.49, 6.85, 15.67], [6.72, 7.77, 16.98], [4.48, 5.95, 18.26], [6.72, 6.86, 19.55], [4.48, 7.77, 20.84], [6.72, 5.94, 22.13], [4.48, 6.87, 23.42], [8.96, 4.12, 2.63], [11.2, 3.2, 3.92], [8.96, 5.03, 5.21], [11.2, 4.11, 6.5], [8.96, 3.2, 7.79], [11.2, 5.05, 9.06], [8.96, 4.11, 10.37], [11.21, 3.31, 11.54], [8.97, 5.0, 13.02], [11.21, 3.31, 14.51], [8.96, 4.11, 15.68], [11.2, 5.05, 16.99], [8.96, 3.2, 18.26], [11.2, 4.12, 19.55], [8.96, 5.03, 20.84], [11.2, 3.2, 22.13], [8.96, 4.12, 23.42], [8.96, 6.87, 2.63], [11.2, 5.94, 3.92], [8.96, 7.77, 5.21], [11.2, 6.86, 6.5], [8.96, 5.95, 7.79], [11.2, 7.78, 9.09], [8.96, 6.85, 10.39], [11.2, 5.97, 11.64], [8.98, 7.7, 13.03], [11.2, 5.97, 14.41], [8.96, 6.85, 15.66], [11.2, 7.78, 16.97], [8.96, 5.95, 18.26], [11.2, 6.86, 19.55], [8.96, 7.77, 20.84], [11.2, 5.94, 22.13], [8.96, 6.87, 23.42], [2.24, 1.94, 13.03]], "top_of_the_easiest_route_A": [[0.0, 0.48, 0.0], [2.24, 2.29, 1.37], [2.24, 2.29, 24.68], [4.48, 0.48, 0.0], [6.72, 2.29, 1.37], [6.72, 2.29, 24.68], [4.48, 3.22, 0.0], [6.72, 5.03, 1.37], [6.72, 5.03, 24.68], [4.48, 5.97, 0.0], [6.72, 7.78, 1.37], [6.72, 7.78, 24.68], [8.96, 3.22, 0.0], [11.2, 5.03, 1.37], [11.2, 5.03, 24.68], [8.96, 5.97, 0.0], [11.2, 7.78, 1.37], [11.2, 7.78, 24.68], [-0.0, 1.38, 2.62], [2.24, 0.45, 3.92], [-0.0, 2.28, 5.2], [2.24, 1.36, 6.5], [-0.01, 0.45, 7.79], [2.23, 2.28, 9.07], [-0.01, 1.36, 10.35], [2.22, 0.46, 11.64], [-0.01, 2.3, 13.0], [2.26, 0.48, 14.4], [0.0, 1.38, 15.66], [2.25, 2.3, 16.97], [0.01, 0.48, 18.27], [2.25, 1.38, 19.55], [0.0, 2.29, 20.85], [2.24, 0.45, 22.13], [0.0, 1.38, 23.43], [4.48, 1.38, 2.62], [6.72, 0.45, 3.92], [4.48, 2.28, 5.2], [6.72, 1.36, 6.5], [4.48, 0.45, 7.79], [6.72, 2.28, 9.07], [4.46, 1.35, 10.36], [6.68, 0.46, 11.63], [4.48, 2.19, 13.0], [6.72, 0.46, 14.41], [4.48, 1.37, 15.65], [6.73, 2.3, 16.97], [4.49, 0.47, 18.26], [6.73, 1.38, 19.55], [4.49, 2.29, 20.85], [6.72, 0.46, 22.13], [4.48, 1.38, 23.43], [4.48, 4.12, 2.62], [6.72, 3.19, 3.92], [4.48, 5.02, 5.2], [6.72, 4.11, 6.5], [4.48, 3.19, 7.78], [6.72, 5.03, 9.08], [4.48, 4.08, 10.35], [6.73, 3.18, 11.63], [4.46, 4.86, 12.88], [6.72, 3.19, 14.38], [4.48, 4.09, 15.67], [6.73, 5.04, 16.98], [4.49, 3.21, 18.25], [6.73, 4.12, 19.56], [4.49, 5.03, 20.85], [6.72, 3.2, 22.13], [4.48, 4.13, 23.43], [4.48, 6.87, 2.62], [6.72, 5.94, 3.92], [4.48, 7.77, 5.2], [6.72, 6.85, 6.5], [4.48, 5.94, 7.78], [6.71, 7.77, 9.07], [4.47, 6.85, 10.36], [6.74, 5.93, 11.61], [4.37, 7.85, 12.91], [6.86, 5.84, 14.45], [4.47, 6.94, 15.8], [6.74, 7.78, 16.97], [4.49, 5.95, 18.29], [6.73, 6.87, 19.55], [4.49, 7.78, 20.85], [6.73, 5.94, 22.13], [4.48, 6.87, 23.43], [8.96, 4.12, 2.62], [11.2, 3.19, 3.92], [8.96, 5.02, 5.2], [11.2, 4.11, 6.5], [8.96, 3.2, 7.79], [11.2, 5.03, 9.07], [8.96, 4.1, 10.37], [11.19, 3.18, 11.63], [9.01, 5.0, 13.01], [11.22, 3.2, 14.39], [9.0, 4.1, 15.68], [11.22, 5.05, 16.97], [8.97, 3.21, 18.25], [11.21, 4.12, 19.55], [8.97, 5.03, 20.85], [11.21, 3.2, 22.13], [8.96, 4.13, 23.43], [8.96, 6.87, 2.62], [11.2, 5.94, 3.92], [8.96, 7.77, 5.2], [11.2, 6.85, 6.5], [8.96, 5.94, 7.79], [11.19, 7.77, 9.07], [8.95, 6.84, 10.38], [11.22, 5.92, 11.63], [8.94, 7.72, 13.02], [11.18, 5.95, 14.41], [9.01, 6.86, 15.69], [11.19, 7.81, 17.0], [8.97, 5.95, 18.26], [11.21, 6.87, 19.56], [8.97, 7.78, 20.85], [11.21, 5.94, 22.13], [8.96, 6.87, 23.43], [5.05, 6.4, 14.0]]}, "run_times": ["search for forms and paths on the learned potential PET-MAD, 12 runs (120 to 129 atoms): 1 to 322 s each on 8 vCPUs (AMD EPYC, AMD EPYC 9755, Intel Xeon).", "search for forms and paths on the learned potential PET-MAD, 2 runs (120 to 121 atoms): 18 to 619 s each on 16 vCPUs (AMD EPYC 9755, Intel Xeon).", "force constants on the learned potential PET-MAD, from which DFT's optimiser starts, 6 runs (120 to 121 atoms): 31 to 80 s each on 8 vCPUs (AMD EPYC, AMD EPYC 9755, Intel Xeon).", "r²SCAN relaxations of forms, paths and saddles in the DFT code, 6 runs (120 to 121 atoms): 13 to 48 s each on one H100.", "r²SCAN single point, with a search for lower electronic states, in the DFT code, 12 runs (120 to 129 atoms): 38 to 61 s each on one H100.", "PBEsol stresses of the perfect crystal, for its lattice, in the DFT code (1 atoms): 4 s on 16 vCPUs (AMD EPYC).", "PBEsol single point, with a search for lower electronic states, in the DFT code, 7 runs (120 to 129 atoms): 16 to 31 s each on one H100.", "RPBE stresses of the perfect crystal, for its lattice, in the DFT code (1 atoms): 5 s on 16 vCPUs (AMD EPYC).", "RPBE single point, with a search for lower electronic states, in the DFT code, 7 runs (120 to 129 atoms): 18 to 27 s each on one H100.", "r²SCAN single point, with a search for lower electronic states, in the DFT code, 2 runs (120 to 128 atoms): 710 to 1,065 s each on 16 vCPUs (Intel Xeon).", "r²SCAN relaxations of forms, paths and saddles in the DFT code, 3 runs (128 to 129 atoms): 402 to 772 s each on 8 vCPUs (AMD EPYC 9755).", "PBEsol single point, with a search for lower electronic states, in the DFT code, 2 runs (128 atoms): 151 to 224 s each on 16 vCPUs (Intel Xeon, Intel Xeon 6975P-C).", "RPBE single point, with a search for lower electronic states, in the DFT code, 2 runs (128 atoms): 161 to 292 s each on 16 vCPUs (Intel Xeon, Intel Xeon 6975P-C)."]}